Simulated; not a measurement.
{"series": "The 180° wall on (10-10), the zigzag inversion boundary IDB*, in AlN alloyed with Gd, in arrangement 1", "what_changes": "the share of its Al that is replaced", "about": "These values are gathered from the members' own records, and the series may have further members that aren't given here. A pair of members is compared in the methods that have both. The methods disagree on it if two put it in opposite orders, each by more than any stated margin, and it's otherwise too close to tell if one is within that margin. Signs are counted likewise. A percentage is null where the mean size is within the margin. Agreement between methods doesn't show that they're right.", "quantities": [{"quantity": "the wall's energy, in mJ/m²", "methods_and_checks": ["Plane-wave PAW DFT at 0 K in the DFT code. The structures are r²SCAN+rVV10's, and the other methods are single points on those, scaled to their own lattices. No directly measured wall energy was found to check these against."], "members": [{"member": "8.3%", "r²SCAN+rVV10": 189.0, "r²SCAN": 179.0, "PBEsol": 184.0, "LDA": 195.0, "HSE06": 177.0}, {"member": "16.7%", "r²SCAN+rVV10": 194.0, "r²SCAN": 183.0, "PBEsol": 182.0, "LDA": 194.0, "HSE06": 180.0}, {"member": "25.0%", "r²SCAN+rVV10": 119.0, "r²SCAN": 112.0, "PBEsol": 109.0, "LDA": 117.0, "HSE06": 107.0}, {"member": "33.3%", "note": "As those two cells relaxed, 1 of their 108 rows moved by over a third of a reversal, so the walls aren't all flat.", "r²SCAN+rVV10": 108.0, "r²SCAN": 100.0, "PBEsol": 94.0, "LDA": 101.0, "HSE06": 96.0}], "agreement": {"margin": 10.0, "all methods": {"on_each_member's_sign": {"agree": 4, "disagree": 0}, "on_each_pair's_order": {"agree": 5, "disagree": 0, "too_close_to_tell": 1}}, "r²SCAN against r²SCAN+rVV10": {"on_each_member's_sign": {"agree": 4, "disagree": 0}, "on_each_pair's_order": {"agree": 5, "disagree": 0, "too_close_to_tell": 1}, "mean_difference": -9.0, "mean_absolute_difference_as_percent_of_the_mean_size": 5.9, "mean_absolute_difference_in_changes_between_members_as_percent_of_their_mean_size": 4.3}, "PBEsol against r²SCAN+rVV10": {"on_each_member's_sign": {"agree": 4, "disagree": 0}, "on_each_pair's_order": {"agree": 5, "disagree": 0, "too_close_to_tell": 1}, "mean_difference": -10.2, "mean_absolute_difference_as_percent_of_the_mean_size": 6.7, "mean_absolute_difference_in_changes_between_members_as_percent_of_their_mean_size": 8.8}, "LDA against r²SCAN+rVV10": {"on_each_member's_sign": {"agree": 4, "disagree": 0}, "on_each_pair's_order": {"agree": 5, "disagree": 0, "too_close_to_tell": 1}, "mean_difference": -0.75, "mean_absolute_difference_as_percent_of_the_mean_size": 2.5, "mean_absolute_difference_in_changes_between_members_as_percent_of_their_mean_size": 12.5}, "HSE06 against r²SCAN+rVV10": {"on_each_member's_sign": {"agree": 4, "disagree": 0}, "on_each_pair's_order": {"agree": 5, "disagree": 0, "too_close_to_tell": 1}, "mean_difference": -12.5, "mean_absolute_difference_as_percent_of_the_mean_size": 8.2, "mean_absolute_difference_in_changes_between_members_as_percent_of_their_mean_size": 1.8}}}, {"quantity": "the mean barrier to one step of the wall, in mJ/m²", "methods_and_checks": ["Plane-wave PAW DFT at 0 K in the DFT code. The structures are r²SCAN+rVV10's, and the other methods are single points on those, scaled to their own lattices. These barriers are for a periodic cell, and none has been checked against a measurement. In AlN eight defects' effects on one changed by 100% of their mean size, on average, in a cell of twice the area. The wall was held flat, so that all the rows of atoms in one plane reverse together. A wall that moves row by row meets lower barriers."], "members": [{"member": "8.3%", "r²SCAN+rVV10": 540.0, "r²SCAN": 539.0, "PBEsol": 490.0, "LDA": 515.0, "HSE06": 536.0}, {"member": "16.7%", "r²SCAN+rVV10": 508.0, "r²SCAN": 507.0, "PBEsol": 460.0, "LDA": 483.0, "HSE06": 505.0}, {"member": "25.0%", "r²SCAN+rVV10": 440.0, "r²SCAN": 438.0, "PBEsol": 395.0, "LDA": 416.0, "HSE06": 437.0}, {"member": "33.3%", "note": "As those two cells relaxed, 1 of their 108 rows moved by over a third of a reversal, so the walls aren't all flat.", "r²SCAN+rVV10": 380.0, "r²SCAN": 377.0, "PBEsol": 342.0, "LDA": 359.0, "HSE06": 371.0}], "agreement": {"margin": 10.0, "all methods": {"on_each_member's_sign": {"agree": 4, "disagree": 0}, "on_each_pair's_order": {"agree": 6, "disagree": 0}}, "r²SCAN against r²SCAN+rVV10": {"on_each_member's_sign": {"agree": 4, "disagree": 0}, "on_each_pair's_order": {"agree": 6, "disagree": 0}, "mean_difference": -1.75, "mean_absolute_difference_as_percent_of_the_mean_size": 0.4, "mean_absolute_difference_in_changes_between_members_as_percent_of_their_mean_size": 1.3}, "PBEsol against r²SCAN+rVV10": {"on_each_member's_sign": {"agree": 4, "disagree": 0}, "on_each_pair's_order": {"agree": 6, "disagree": 0}, "mean_difference": -45.2, "mean_absolute_difference_as_percent_of_the_mean_size": 9.7, "mean_absolute_difference_in_changes_between_members_as_percent_of_their_mean_size": 7.1}, "LDA against r²SCAN+rVV10": {"on_each_member's_sign": {"agree": 4, "disagree": 0}, "on_each_pair's_order": {"agree": 6, "disagree": 0}, "mean_difference": -23.8, "mean_absolute_difference_as_percent_of_the_mean_size": 5.1, "mean_absolute_difference_in_changes_between_members_as_percent_of_their_mean_size": 2.4}, "HSE06 against r²SCAN+rVV10": {"on_each_member's_sign": {"agree": 4, "disagree": 0}, "on_each_pair's_order": {"agree": 6, "disagree": 0}, "mean_difference": -4.75, "mean_absolute_difference_as_percent_of_the_mean_size": 1.0, "mean_absolute_difference_in_changes_between_members_as_percent_of_their_mean_size": 3.5}}}]}